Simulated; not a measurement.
{"formula": "Ba4PAt3", "space_group": "Cmmm", "property": "orbital make-up of the electronic states", "method": {"name": "r²SCAN+rVV10, with Löwdin's projections of the states", "program": "our DFT code", "known_error": "In our tests on 61 crystals, our DFT code and VASP agreed within 0.05 eV on a centre and 1 point on a share nine times in ten, but another choice of orbitals often changes a share by 10 to 60% of itself, and typically moves a centre by 0.1 eV, or by 0.3 for an early metal's d and 0.7 for a metal's p."}, "notes": ["Our DFT code projects the states on free atoms' orbitals, made orthogonal by Löwdin's method, and our own script averages over energy, so counts and shares are approximate.", "A shell's centre is the mean energy of the middle 80% of its filled states, over all its element's atoms, and its marks are the means around their 10% and 90% points. Its count includes its share of the bonds, so a formally empty shell has one too.", "Energies are from the Fermi level, and states are counted down to −17 eV. A shell may have gaps between its marks, so its centre is a mean and needn't be a level. Weight in a distant band can pull a mark far out, and the centre too.", "Densities of states are of both spins, and are converged to about 5%, except beside narrow peaks and in dips. Those at the Fermi level are averaged over about 0.1 eV, so beside a steep edge they take in its tail.", "The rest of the states lies in shells that aren't named, such as most elements' outer s, or in no orbital, as between the atoms. Most metals' empty p shells aren't projected on, so their neighbours' counts and shares take in part of that weight.", "The empty d shell of Ba is projected on for the shares, and not for the counts.", "The d shell of Ba is wide enough to take in part of the neighbours' states, so its weight at the Fermi level can be too high.", "These states are calculated without spin–orbit coupling, which would split At 6p and Ba 5p.", "The remaining notes are on the crystal's structure and ground state.", "Nearly all the compounds of At from which the hull is built are copies of like elements' compounds, so a missing competing phase is likelier than usual.", "Spin–orbit coupling, left out unless a result names it, is strong in At. In our r²SCAN tests it raised four astatides' formation energies by 0.2 eV per At atom, lowered KAtF₄'s by as much, and narrowed the astatides' gaps by up to 0.9 eV."], "values": {"filled_shells": {"Ba 5p": {"electrons_per_atom": 5.9, "centre_eV": -14.9, "lower_mark_eV": -15.2, "upper_mark_eV": -14.6}, "P 3p": {"electrons_per_atom": 4.9, "centre_eV": -2.29, "lower_mark_eV": -2.7, "upper_mark_eV": -2.1}, "At 6p": {"electrons_per_atom": 5.7, "centre_eV": null, "lower_mark_eV": null, "upper_mark_eV": -4.5}}, "states_at_the_fermi_level_per_eV_per_atom": 0.49, "mean_states_per_eV_per_atom_in_ranges_from_the_fermi_level": {"−1.5 to 0 eV": 0.17, "−0.3 to 0 eV": 0.49, "0 to 0.3 eV": 0.49, "0 to 1.5 eV": 0.82}, "shares_at_the_fermi_level_percent": {"Ba 5d": 85, "At 6p": 3, "P 3p": 1, "the rest": 11}, "states_at_the_fermi_level_per_eV_per_atom_of_its_element": {"Ba 5d": 0.84, "P 3p": 0.042, "At 6p": 0.038}}, "structure": {"cell": {"a": 10.144, "b": 14.025, "c": 4.831}, "sites": [["Ba", "4g", 0.2934, 0, 0], ["Ba", "4j", 0, 0.2753, 0.5], ["P", "2c", 0.5, 0, 0.5], ["At", "2d", 0, 0, 0.5], ["At", "4e", 0.25, 0.25, 0]], "relaxed_in": "r²SCAN+rVV10", "starting_structure": "a guess, made by putting other elements into another crystal's structure, with its cell estimated from like compounds, by learned potentials and a fit to DFT's volumes"}, "ground_state": {"method": "r²SCAN+rVV10", "program": "our DFT code", "energy_above_hull_meV_per_atom": 12, "magnetic_order": "none"}, "notes_on_the_results": {"notes": ["Part of At 6p lies far down, among the s bands, which pull its lower mark down to −5.8 eV, and can pull its centre too, which comes out at −5.15 eV, so neither is given as a value.", "Within 1.5 eV of the Fermi level the density of states, per eV and atom and averaged over about 0.1 eV, is highest (1.15) at +1.25 eV. Unaveraged, it is under 0.002, as in a gap or a very light band, from about −1.92 to −0.87 eV."]}, "run_times": {"this_property": ["Our DFT code, r²SCAN+rVV10 single point with density of states, 2 runs (8 atoms, 200 k-points, 896-point k-mesh for the density of states): 48 to 77 s each on 16 vCPUs (Intel Xeon).", "Of these, the runs added for the analysis of the shells (methods run: r²SCAN+rVV10) used 21 vCPU-minutes.", "Of these, the runs added for the analysis of the Fermi level (methods run: r²SCAN+rVV10) used 13 vCPU-minutes.", "A calculation may also rest on runs that weren't added for it."]}}